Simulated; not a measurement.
{"property": "how strain changes a point defect's energies", "host": "α-quartz", "formula": "SiO2", "defect": "F on a site of O paired with Zr on a site of Si", "symbol": "F_O–Zr_Si", "method": "Plane-wave PAW DFT, in a supercell of 144 sites with one k-point away from Γ, Gaussian smearing of 0.01 eV and no symmetry, at 0 K and without vibrations, dispersion or spin–orbit coupling. Each charge starts from its own lowest site, structure and spin, which a search of many sites, rebonded shapes and random moves had found in r²SCAN and HSE06, without strain and with an older build. HSE06 relaxed the atoms to 0.005 eV/Å without strain, and to 0.01 at each strain of the series. DD-r²SCAN and r²SCAN each moved the atoms again, without strain. Each method has its own lattice and elastic constants, and its cutoff's middle is 510 eV in HSE06, 570 eV in DD-r²SCAN and 570 eV in r²SCAN. DD-r²SCAN is a dielectric-dependent global hybrid on r²SCAN, whose 41.7% of exact exchange is the inverse of r²SCAN's optical permittivity. G₀W₀ gives only the slope of the host's gap, on r²SCAN's orbitals and lattice and among 4×4×2 k-points, and warned that its gap or screening isn't converged. Each relaxed cell was searched for lower electronic states. A strained one starts from the unstrained structure and magnetic order, so another form may come lower under strain. Dipoles come from the stress less the perfect supercell's, averaged over the defect's own symmetry. Charged formation energies have Kumagai and Oba's correction, with r²SCAN's static permittivity and its slope in the strain. Their dipoles take the band edge's own slope, in place of the program's estimated offset.", "known_error": "Against measurements, and as a share of their mean size, HSE06 missed the volumes of 12 dopants in Si, Ge, GaAs and diamond by 20% on average, the pressure shifts of 16 levels in Si, Ge, GaAs and InP by 19%, and the traceless dipoles of 6 defects in Si and diamond by 26%, with every clear sign right. Most of those levels' shifts are largely the band's own. No other host was checked, and so no oxide or nitride.", "definitions": "Strain and stress are positive in tension. The conventional cell's a lies along x and its b in the plane of x and y, and tensors are listed as xx, yy, zz, yz, xz and xy. The elastic dipole is minus the formation energy's slope in the strain, with the atoms' chemical potentials fixed. The relaxation volume is that energy's slope in the pressure, where 1 Å³ is 6.24 meV/GPa. It's the crystal's change of volume at a fixed number of sites. An atom's listed neighbours are only its nearest, and may leave out bonds that are over about a tenth longer. A charged defect's values depend on where its electrons go, and have the Fermi level tied to the valence band's top unless they name the conduction band. Where a strain splits either edge, dipoles and slopes take its mean, while the series takes the highest valence state and the lowest conduction one. Under biaxial strain the crystal is a film on the named plane with a free face, and under uniaxial stress a bar along the named direction with free sides, both by linear elasticity. Slopes are for the printed orientation under each equivalent plane or direction. The series takes at each sign the one that lowers the energy most, as if the defect could turn. Each charge is oriented and turned by itself, so the difference of two charges' printed slopes needn't be a level's. The values hold only for the printed form and its copies under the host's symmetry. Any form on an unlike site or along an unlike bond wasn't strained, though it can lie close in energy and have slopes of the other sign.", "notes": ["In this host relaxation volumes, and the slopes that follow from them, can depend on the supercell's size. In r²SCAN a larger supercell changed 5 of 14 tested states' relaxation volumes in this host by 12 to 26%.", "A charged state's volume from the pressure series' energies is rough in this host. A level that involves a strongly relaxed state can depend on the cell. "], "host_crystal": {"space_group": "P3_221", "a_b_c_Å": {"HSE06": [4.982, 4.982, 5.467], "DD-r²SCAN": [4.904, 4.904, 5.392], "r²SCAN": [4.919, 4.919, 5.416]}, "volume_per_atom_Å3": {"HSE06": 13.06, "DD-r²SCAN": 12.48, "r²SCAN": 12.61}, "bulk_modulus_GPa": {"HSE06": 32, "DD-r²SCAN": 36, "r²SCAN": 38}, "elastic_constants_in_HSE06_GPa": {"C11": 87, "C12": -3, "C13": 7, "C14": 20, "C24": -20, "C33": 94, "C44": 55, "C56": 20, "C66": 45}, "band_gap_eV": {"HSE06": 7.7, "DD-r²SCAN": 10.63, "r²SCAN": 6.61}, "gap_under_pressure_meV_per_GPa": {"HSE06": 105.0, "DD-r²SCAN": 129.0, "r²SCAN": 93.1, "G₀W₀": 77.2}, "dipole_to_add_per_unit_charge_for_the_conduction_band_in_HSE06_eV": [3.5, 3.5, 3.0, 0.0, 0.0, 0.0]}, "states": [{"charge": 1, "net_spin_μB": 0, "structure_in_HSE06": {"point_group_within_0.1_Å": "1", "in_words": "One F has 1 Si at 1.58 Å, and lies 0.21 Å from a site of O, which in the perfect crystal has 2 neighbours at a mean 1.61 Å. One Zr lies between the sites, with 3 O at 1.89 to 1.93 Å, 1 O at 2.31 Å and 1 O at 2.47 Å. A site of Si, which in the perfect crystal has 4 neighbours at a mean 1.61 Å, is empty, with 3 O at 1.75 to 1.98 Å and 1 F at 1.81 Å from its middle. The host's other largest moves are O by 0.56 Å, O by 0.45 Å, O by 0.40 Å and O by 0.39 Å.", "nearest_atoms_Å": ["Zr 0.98 -0.80 0.97", "F -1.09 0.67 -1.09", "Si -2.50 0.34 -1.71", "O 0.60 0.99 1.58", "O 1.75 -0.39 -0.70", "O -0.80 -1.50 0.74", "O 2.62 -0.73 2.59", "O 2.52 -2.72 1.17"]}, "Bader_charges_and_volumes_in_HSE06": "F -0.87 e and 17.4 Å³; Zr +2.70 e and 11.7 Å³; the perfect host's O -1.68 e and 18.2 Å³; the perfect host's Si +3.35 e and 2.7 Å³", "elastic_dipole_eV": {"HSE06": [6.0, -2.4, 1.6, 0.8, -0.6, 3.1], "DD-r²SCAN": [6.9, -2.3, 1.3, 1.3, 0.0, 2.5], "r²SCAN": [6.6, -1.3, 2.1, 1.1, 0.0, 2.4]}, "relaxation_volume_Å3": {"HSE06": 8.7, "DD-r²SCAN": 9.0, "r²SCAN": 10.5}, "relaxation_volume_with_the_Fermi_level_at_the_conduction_band_Å3": {"HSE06": 25.5, "DD-r²SCAN": 29.7, "r²SCAN": 25.4}, "slopes_of_the_formation_energy": {"meV_per_%_of_biaxial_strain": {"(0 0 1)": {"HSE06": -34, "DD-r²SCAN": -44, "r²SCAN": -48}}, "meV_per_%_of_strain_under_uniaxial_stress": {"[1 0 0]": {"HSE06": -57, "DD-r²SCAN": -65, "r²SCAN": -62}, "[1 1 0]": {"HSE06": -25, "DD-r²SCAN": -20, "r²SCAN": -23}, "[0 1 0]": {"HSE06": 35, "DD-r²SCAN": 30, "r²SCAN": 24}}}}, {"charge": -1, "net_spin_μB": 0, "structure_in_HSE06": {"point_group_within_0.1_Å": "1", "in_words": "One F lies between the sites, with 1 Zr at 1.96 Å. One Zr has 3 O at 1.95 to 2.01 Å, 1 F at 1.96 Å and 1 Si at 2.79 Å, and lies 0.29 Å from a site of Si, which in the perfect crystal has 4 neighbours at a mean 1.61 Å. A site of O, which in the perfect crystal has 2 neighbours at a mean 1.61 Å, is empty, with 1 Zr at 1.35 Å and 1 Si at 1.55 Å from its middle. The host's other largest moves are O by 0.44 Å, O by 0.39 Å, O by 0.34 Å and O by 0.30 Å.", "nearest_atoms_Å": ["F 0.72 0.85 0.37", "Zr -0.74 -0.05 -0.59", "Si 0.41 -2.11 0.89", "O -2.04 1.18 0.20", "O 0.00 0.63 -2.29", "O -1.97 -1.39 -1.43", "O -3.01 2.09 2.39"]}, "Bader_charges_and_volumes_in_HSE06": "F -0.78 e and 14.2 Å³; Zr +2.60 e and 12.2 Å³", "elastic_dipole_eV": {"HSE06": [2.6, 11.0, 5.7, 2.4, -1.1, -2.9], "DD-r²SCAN": [3.1, 12.5, 6.3, 2.5, -1.5, -3.4], "r²SCAN": [3.4, 12.4, 6.2, 2.5, -1.7, -3.0]}, "relaxation_volume_Å3": {"HSE06": 32.5, "DD-r²SCAN": 32.8, "r²SCAN": 31.1}, "relaxation_volume_with_the_Fermi_level_at_the_conduction_band_Å3": {"HSE06": 15.7, "DD-r²SCAN": 12.1, "r²SCAN": 16.2}, "slopes_of_the_formation_energy": {"meV_per_%_of_biaxial_strain": {"(0 0 1)": {"HSE06": -128, "DD-r²SCAN": -146, "r²SCAN": -143}}, "meV_per_%_of_strain_under_uniaxial_stress": {"[1 0 0]": {"HSE06": -9, "DD-r²SCAN": 2, "r²SCAN": 2}, "[1 1 0]": {"HSE06": -65, "DD-r²SCAN": -66, "r²SCAN": -66}, "[0 1 0]": {"HSE06": -111, "DD-r²SCAN": -123, "r²SCAN": -115}}}}], "levels": [{"transition": "(+1/-1)", "above_the_valence_band_eV": {"HSE06": 5.2, "DD-r²SCAN": 7.08, "r²SCAN": 4.42}, "growth_of_its_distance_from_the_valence_band_meV_per_GPa": {"HSE06": 75, "DD-r²SCAN": 74, "r²SCAN": 64}, "growth_of_its_distance_from_the_conduction_band_meV_per_GPa": {"HSE06": 31, "DD-r²SCAN": 55, "r²SCAN": 29}}], "agreement_of_the_methods": "Each of the defect's volumes and slopes has 3 methods. Of the 14 that aren't close to zero, they differ on the sign of 1 (the uniaxial slope for the charge -1 on [1 0 0]), and their range is a median 16% of the largest size. They agree on the order of the charges' volumes.", "series_in_HSE06": {"hydrostatic_pressure": {"volume_change_%": [-1.5, 0.0, 1.5], "pressure_GPa": [0.52, 0.0, -0.45], "band_gap_eV": [7.754, 7.702, 7.649], "charge_+1": {"change_in_formation_energy_meV": [29, 0, -20], "the_same_at_the_conduction_band_meV": [81, 0, -74], "mean_distance_from_F_to_its_1_nearest_Si_Å": [1.576, 1.576, 1.576], "mean_distance_from_Zr_to_its_3_nearest_O_Å": [1.912, 1.912, 1.912]}, "charge_-1": {"change_in_formation_energy_meV": [100, 0, -98], "mean_distance_from_F_to_its_1_nearest_Zr_Å": [1.964, 1.963, 1.961], "mean_distance_from_Zr_to_its_3_nearest_O_Å": [1.975, 1.976, 1.976]}, "(+1/-1)_above_the_valence_band_eV": [5.236, 5.2, 5.162]}, "biaxial_strain_on_(0 0 1)": {"strain_%": [-2.0, -1.0, 0.0, 1.0, 2.0], "stress_GPa": [-1.82, -0.88, 0.0, 0.78, 1.53], "volume_change_per_unit_strain": 1.85, "band_gap_eV": [7.834, 7.768, 7.702, 7.633, 7.55], "rise_of_the_valence_top_beyond_its_mean_slope_meV": [-1, -1, 0, 4, 21], "charge_+1": {"change_in_formation_energy_meV": [80, 37, 0, -26, -23], "the_same_at_the_conduction_band_meV": [212, 103, 0, -96, -175], "mean_distance_from_F_to_its_1_nearest_Si_Å": [1.576, 1.576, 1.576, 1.576, 1.576], "mean_distance_from_Zr_to_its_3_nearest_O_Å": [1.909, 1.911, 1.912, 1.913, 1.914]}, "charge_-1": {"change_in_formation_energy_meV": [271, 132, 0, -128, -256], "mean_distance_from_F_to_its_1_nearest_Zr_Å": [1.963, 1.963, 1.963, 1.962, 1.962], "mean_distance_from_Zr_to_its_3_nearest_O_Å": [1.974, 1.975, 1.976, 1.976, 1.977]}, "(+1/-1)_above_the_valence_band_eV": [5.296, 5.248, 5.2, 5.15, 5.084]}, "uniaxial_stress_along_[1 0 0]_unless_another_is_named": {"strain_%": [-1.0, 0.0, 1.0], "stress_GPa": [-0.8, 0.0, 0.8], "volume_change_per_unit_strain": 0.89, "band_gap_eV": [7.733, 7.702, 7.657], "rise_of_the_valence_top_beyond_its_mean_slope_meV": [0, 0, 13], "charge_+1": {"direction": ["[0 1 0]", null, "[1 0 0]"], "change_in_formation_energy_meV": [-31, 0, -50], "the_same_at_the_conduction_band_meV": [0, 0, -95], "mean_distance_from_F_to_its_1_nearest_Si_Å": [1.577, 1.576, 1.575], "mean_distance_from_Zr_to_its_3_nearest_O_Å": [1.911, 1.912, 1.915]}, "charge_-1": {"direction": ["[1 0 0]", null, "[0 1 0]"], "change_in_formation_energy_meV": [10, 0, -124], "mean_distance_from_F_to_its_1_nearest_Zr_Å": [1.963, 1.963, 1.963], "mean_distance_from_Zr_to_its_3_nearest_O_Å": [1.977, 1.976, 1.976]}, "(+1/-1)_above_the_valence_band_eV": [5.221, 5.2, 5.163]}}, "run_times": ["HSE06 relaxation and search for lower states of the perfect supercell, in the DFT code (144 atoms): 24 s on one H200.", "HSE06 relaxation and search for lower states, in the DFT code, 2 runs (144 atoms): 26 to 27 s each on one H100.", "HSE06 relaxations and searches for lower states under strain of the perfect supercell, in the DFT code (144 atoms): 37 s on one H100.", "HSE06 relaxations and searches for lower states under strain of the perfect supercell, in the DFT code, 3 runs (144 atoms): 38 to 68 s each on one H200.", "HSE06 relaxations and searches for lower states under strain, in the DFT code, 2 runs (144 atoms): 174 to 175 s each on one H100.", "DD-r²SCAN relaxation and search for lower states of the perfect supercell, in the DFT code (144 atoms): 47 s on one H200.", "DD-r²SCAN relaxation and search for lower states, in the DFT code, 2 runs (144 atoms): 38 to 41 s each on one H100.", "r²SCAN relaxation and search for lower states of the perfect supercell, in the DFT code (144 atoms): 97 s on 8 vCPUs (AMD EPYC).", "r²SCAN relaxation and search for lower states, in the DFT code, 2 runs (144 atoms): 159 to 188 s each on 8 vCPUs (AMD EPYC 9755)."]}